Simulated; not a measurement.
{"property": "local vibrational modes of a defect", "host": "α-quartz SiO₂", "formula": "SiO2", "defect": "an interstitial O paired with an interstitial O", "symbol": "O_i–O_i", "charge": "-2", "space_group_of_the_host": "P3_221", "series": ["Local modes of an interstitial O paired with another defect, in α-quartz SiO₂", "Local modes of O_i–O_i in α-quartz SiO₂, by charge", "Local modes of O_i–O_i(-2) across hosts"], "method": "Every value is calculated by DFT, and not measured, in the plane-wave PAW program VASP 6.6.1, and is in the meta-GGA r²SCAN unless it's under another method's name. The cell has 72 sites, on the lattice of r²SCAN in our DFT code, with one mean-value k-point, a cutoff of 500 eV and the PAW files O_GW_new and Si. Its charge has a uniform background, and its forces no correction for that. Each run began with a rough one in PBEsol, from neutral atoms, whose mismatch in charge can set off a BRMIX warning there. The form and spin that it starts from were the lowest at this charge in HSE06, in a search of many sites, shapes and spins in our DFT code, on an earlier build, in which this charge is stable for some Fermi levels. That leaves out states whose carrier spreads into the host's bands. Such a search misses a lower form in about 4% of cases. r²SCAN relaxed that start, and moved each light atom (O#2 and O#1) by ±0.02 Å along three axes. The other force constants began as the perfect supercell's in r²SCAN, with guessed springs for new bonds. Those that a local mode needs were then calculated, by further moves along it, until at least 95% of it lay along calculated moves. That analysis is by our own code. To compare methods, the screened hybrid HSE06 and the GGAs PBEsol and RPBE were each set to relax the defect in that cell, and to move it there along the highest of those modes, up to three (only the highest of a degenerate set), allowing for a small change in their shape. All keep that one lattice. Each method's own would change its values. There is no dispersion term, spin–orbit coupling, temperature or zero-point expansion of the lattice.", "lab_check": "For modes of heavier atoms, r²SCAN passed a check against 45 measured lines in semiconductors, with none in an oxide. It found no mode for one. Its harmonic values of the rest were 2.0% off on average and 9% at worst, and its changes between defects in one host were 8% off, with the right sign in 269 of the 270 that were over 3%. HSE06 was about 2% off, and PBEsol and RPBE 3 to 4% too low. Over both H and heavier atoms, 45 isotope shifts were 4.6% off. Most of the measured lines were read in abstracts, reviews and tables, and no mode in a gap of the host's bands was among them.", "known_error": "In 95 defects in oxides, nitrides and other crystals with wide gaps, a cell of about twice this size changed local modes by 0.5% on average and 2.6% at most, but for one that relaxed otherwise. A 2×2×2 k-mesh changed those of about 120 defects by 0.2% on average and 3% at most. Harder PAW files at 950 eV changed 115 defects' modes by 0.5% on average and 7% at most. Moving every atom changed three defects' by at most 0.2%. A mode near a band's edge can count as local in one cell and not in another, and one can be missed if it's weakly localised, above all in a gap, or if it lies mostly on a displaced neighbour. Under 1,000 cm⁻¹ HSE06's values, which come from its forces, are now and then rough. ", "definitions": "A local mode here lies outside the perfect crystal's phonon bands (over 1% above their top, or in a gap and 2.5% clear of them), and has at least 30% of its kinetic energy on the light atoms and their neighbours. The defect's other atoms may have modes of their own, which are given apart, and only where they were calculated and lie over 2% above the bands. The point group is that of the atoms within about 3 Å of the defect, to 0.05 Å. Modes that it makes degenerate are given as one, at their mean, since the cell's shape and its k-points can split them, and can lower the point group too. Wavenumbers are harmonic unless they're called anharmonic, and are for each element's commonest isotope. Whether a mode shows in infrared absorption or Raman scattering isn't calculated. A light atom's force constants and own wavenumbers are with every other atom held, along its three principal axes, and aren't lines of a spectrum. Its quartiles are those of the wavenumbers among which its kinetic energy along that axis is shared once all atoms move. Inside the host's bands these are rough, since they rest mostly on the perfect crystal's force constants, and are no sharp lines. A small v is a vacancy.", "notes": ["The partly guessed force constants suggest a further mode above the host's bands, on the defect's other atoms, and higher than the local modes. It wasn't calculated, and may be false."], "structure_in_r²SCAN": {"shape": "One O lies between the sites, with 2 Si at 1.58 to 1.67 Å. One O lies between the sites, with 1 O at 1.47 Å and 1 Si at 1.77 Å. One O lies between the sites, with 1 O at 1.47 Å and 1 Si at 1.75 Å. A 2-fold site of O is empty, 1.00 Å from the O, 1.70 Å from the O and 1.48 Å from the O.", "point_group": "C1", "atoms_Å": {"O#1": "0.000 0.000 0.000", "O#2": "0.071 0.539 1.371", "Si#3": "0.070 -0.896 2.381", "Si#4": "1.062 1.029 -0.978", "O#5": "-3.894 -1.415 1.387", "O#6": "-1.446 -1.274 1.796", "O#7": "0.576 0.048 -2.217"}, "largest_force_left_eV/Å": 0.009}, "electrons_in_r²SCAN": {"net_spin_μB": 0, "least_gap_within_one_spin_at_the_k_point_eV": 4.31, "energies_of_other_net_spins_above_it_unrelaxed_eV": {"2 μB": 4.12}}, "top_of_the_host's_phonon_bands_in_r²SCAN": "1226 cm⁻¹, from the force constants of a perfect cell of 144 sites. Those lack the long-range field of the longest longitudinal optical waves, which may lie higher, or in a gap. Without that field a gap among the optical bands can also close, and a mode in it then isn't listed.", "local_modes": [{"r²SCAN_wavenumber_cm⁻¹": 927, "degeneracy": 1, "lies": "in the gap between the host's phonon bands, from 861 to 1062 cm⁻¹", "motion": "It's shared by O#1 and O#2.", "shares_of_its_kinetic_energy": {"O#1": 0.48, "O#2": 0.47}, "moves_for_a_longest_of_1": {"O#1": "0.07 -0.21 -0.98", "O#2": "0.03 0.16 0.97", "Si#3": "0.00 0.12 -0.02", "Si#4": "-0.06 -0.07 0.03", "O#7": "-0.05 -0.06 0.03"}, "changes_of_bonds_with_those_moves": {"O#1–O#2": 1.94, "O#2–Si#3": -0.53, "O#1–Si#4": -0.55}, "direction_of_O#1's_move": "13° from the c axis", "isotopes_in_r²SCAN": [{"change": "¹⁸O in place of ¹⁶O at O#2 and O#1", "no_value": "It then mixes with other modes, or no longer counts as local."}], "by_method_cm⁻¹": {"r²SCAN": 927, "HSE06": 1014, "PBEsol": 917, "RPBE": 884}, "methods'_range_as_%_of_their_mean": 13.8}], "light_atoms_in_r²SCAN": [{"atom": "O#2", "neighbours_Å": {"O#1": 1.474, "Si#3": 1.755}, "angle_between_them_°": 104, "principal_axes": [{"axis": "-0.02 -0.06 1.00", "force_constant_eV/Å²": 29.9, "own_wavenumber_cm⁻¹": 712, "quartiles_cm⁻¹": [430, 640, 930]}, {"axis": "0.09 0.99 0.06", "force_constant_eV/Å²": 21.9, "own_wavenumber_cm⁻¹": 610, "quartiles_cm⁻¹": [450, 640, 730]}, {"axis": "1.00 -0.09 0.01", "force_constant_eV/Å²": 8.61, "own_wavenumber_cm⁻¹": 383, "quartiles_cm⁻¹": [220, 320, 510]}]}, {"atom": "O#1", "neighbours_Å": {"O#2": 1.474, "Si#4": 1.773}, "angle_between_them_°": 106, "principal_axes": [{"axis": "-0.16 0.06 0.99", "force_constant_eV/Å²": 30.4, "own_wavenumber_cm⁻¹": 719, "quartiles_cm⁻¹": [430, 670, 930]}, {"axis": "0.62 0.78 0.05", "force_constant_eV/Å²": 20.1, "own_wavenumber_cm⁻¹": 585, "quartiles_cm⁻¹": [440, 600, 670]}, {"axis": "0.77 -0.62 0.16", "force_constant_eV/Å²": 7.43, "own_wavenumber_cm⁻¹": 355, "quartiles_cm⁻¹": [210, 290, 480]}]}], "bonds_by_method_Å": {"O#1–O#2": {"r²SCAN": 1.474, "HSE06": 1.442, "PBEsol": 1.467, "RPBE": 1.488}}, "host_crystal": {"primitive_cell_Å": ["4.9192 0.0000 0.0000", "-2.4596 4.2602 0.0000", "0.0000 0.0000 5.4160"], "supercell_matrices": {"72 sites": [[-1, -2, -1], [1, 2, -1], [2, 0, -1]]}}, "run_times": ["r²SCAN relaxation, force constants and local modes, in VASP, in the small cell (74 atoms): 2,747 s on 16 vCPUs (AMD EPYC).", "HSE06 relaxation and displacements, in VASP, in the small cell (74 atoms): 3,816 s on 16 vCPUs (AMD EPYC).", "PBEsol relaxation and displacements, in VASP, in the small cell (74 atoms): 434 s on 16 vCPUs (AMD EPYC).", "RPBE relaxation and displacements, in VASP, in the small cell (74 atoms): 448 s on 16 vCPUs (Intel Xeon).", "r²SCAN single point at another spin, in VASP, in the small cell (74 atoms): 129 s on 16 vCPUs (AMD EPYC)."]}